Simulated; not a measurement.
{"formula": "Sr3MgGe2O8", "space_group": "C2/c", "property": "infrared spectrum", "method": {"name": "r²SCAN, from the harmonic vibrations at Γ and the Born charges", "program": "dft", "known_error": "In our tests of r²SCAN on 200 measured infrared and Raman lines of 41 crystals, half of the frequencies were within 1.6% and nine in ten within 7%, soft ones worst, but no intensity was compared with a measurement."}, "notes": ["By symmetry, the optical modes are 19Ag + 20Bg, seen in Raman spectra alone; and 21Au + 21Bu, seen in infrared spectra alone.", "Only a few kinds of bond are examined in naming a mode's motion, so it may also stretch others.", "The lines are at their harmonic, transverse frequencies. Stability away from Γ wasn't calculated. Intensities are areas, averaged over directions and for a mole of the formula as it's written. A relative one has the largest as 100, and is null where symmetry forbids the line. Brackets give the direction of the field that is absorbed. Only the main shares of the kinetic energy are given.", "The remaining notes are on the crystal's structure and ground state.", "The gap in r²SCAN is typically 20 to 30% too narrow, by our tests."], "caution": "Some of these results are doubtful; see the notes after them.", "values": {"infrared_active_lines": 42, "strongest_line_cm-1": 730, "its_intensity_km_per_mol": 845, "total_intensity_km_per_mol": 7882, "highest_polar_longitudinal_frequency_cm-1": 858, "lines": [{"frequency_cm-1": 55, "symmetry": "Au (∥ b)", "relative_intensity": 0, "raman_active": false, "kinetic_energy": "Sr 49%, Ge 23%, O 22%"}, {"frequency_cm-1": 61, "symmetry": "Bu (⊥ b)", "relative_intensity": 2, "raman_active": false, "kinetic_energy": "Sr 60%, Ge 17%, O 16%"}, {"frequency_cm-1": 70, "symmetry": "Ag", "relative_intensity": null, "raman_active": true, "kinetic_energy": "Sr 66%, Ge 19%, O 16%"}, {"frequency_cm-1": 71, "symmetry": "Bg", "relative_intensity": null, "raman_active": true, "kinetic_energy": "Sr 87%"}, {"frequency_cm-1": 76, "symmetry": "Bu (⊥ b)", "relative_intensity": 15, "raman_active": false, "kinetic_energy": "Sr 74%, O 18%"}, {"frequency_cm-1": 86, "symmetry": "Ag", "relative_intensity": null, "raman_active": true, "kinetic_energy": "O 44%, Sr 43%"}, {"frequency_cm-1": 86, "symmetry": "Bg", "relative_intensity": null, "raman_active": true, "kinetic_energy": "O 73%", "motion": "turns GeO₄ groups"}, {"frequency_cm-1": 93, "symmetry": "Ag", "relative_intensity": null, "raman_active": true, "kinetic_energy": "O 79%", "motion": "turns GeO₄ groups"}, {"frequency_cm-1": 100, "symmetry": "Bg", "relative_intensity": null, "raman_active": true, "kinetic_energy": "Sr 73%, O 20%"}, {"frequency_cm-1": 102, "symmetry": "Au (∥ b)", "relative_intensity": 25, "raman_active": false, "kinetic_energy": "Sr 62%, O 29%"}, {"frequency_cm-1": 111, "symmetry": "Bg", "relative_intensity": null, "raman_active": true, "kinetic_energy": "Sr 61%, O 29%"}, {"frequency_cm-1": 114, "symmetry": "Ag", "relative_intensity": null, "raman_active": true, "kinetic_energy": "Sr 88%"}, {"frequency_cm-1": 115, "symmetry": "Bu (⊥ b)", "relative_intensity": 40, "raman_active": false, "kinetic_energy": "Sr 44%, O 44%"}, {"frequency_cm-1": 120, "symmetry": "Bu (⊥ b)", "relative_intensity": 11, "raman_active": false, "kinetic_energy": "Sr 68%, O 31%"}, {"frequency_cm-1": 127, "symmetry": "Bg", "relative_intensity": null, "raman_active": true, "kinetic_energy": "Sr 53%, O 38%"}, {"frequency_cm-1": 128, "symmetry": "Ag", "relative_intensity": null, "raman_active": true, "kinetic_energy": "O 56%, Sr 29%"}, {"frequency_cm-1": 132, "symmetry": "Bg", "relative_intensity": null, "raman_active": true, "kinetic_energy": "Sr 60%, O 34%"}, {"frequency_cm-1": 133, "symmetry": "Au (∥ b)", "relative_intensity": 0, "raman_active": false, "kinetic_energy": "O 62%, Sr 32%", "motion": "turns GeO₄ groups"}, {"frequency_cm-1": 137, "symmetry": "Au (∥ b)", "relative_intensity": 0, "raman_active": false, "kinetic_energy": "Sr 62%, O 19%, Ge 17%"}, {"frequency_cm-1": 139, "symmetry": "Ag", "relative_intensity": null, "raman_active": true, "kinetic_energy": "Sr 61%, O 36%"}, {"frequency_cm-1": 139, "symmetry": "Bu (⊥ b)", "relative_intensity": 9, "raman_active": false, "kinetic_energy": "O 61%, Sr 26%"}, {"frequency_cm-1": 145, "symmetry": "Au (∥ b)", "relative_intensity": 0, "raman_active": false, "kinetic_energy": "O 55%, Sr 32%"}, {"frequency_cm-1": 146, "symmetry": "Bg", "relative_intensity": null, "raman_active": true, "kinetic_energy": "O 70%, Sr 17%", "motion": "turns GeO₄ groups"}, {"frequency_cm-1": 155, "symmetry": "Bg", "relative_intensity": null, "raman_active": true, "kinetic_energy": "Sr 48%, O 27%, Ge 25%"}, {"frequency_cm-1": 157, "symmetry": "Bu (⊥ b)", "relative_intensity": 1, "raman_active": false, "kinetic_energy": "Sr 41%, O 37%, Ge 18%"}, {"frequency_cm-1": 161, "symmetry": "Au (∥ b)", "relative_intensity": 15, "raman_active": false, "kinetic_energy": "O 38%, Sr 27%, Ge 23%"}, {"frequency_cm-1": 161, "symmetry": "Ag", "relative_intensity": null, "raman_active": true, "kinetic_energy": "O 44%, Ge 32%, Sr 24%"}, {"frequency_cm-1": 166, "symmetry": "Bu (⊥ b)", "relative_intensity": 6, "raman_active": false, "kinetic_energy": "O 73%, Sr 17%", "motion": "turns GeO₄ groups"}, {"frequency_cm-1": 171, "symmetry": "Au (∥ b)", "relative_intensity": 15, "raman_active": false, "kinetic_energy": "Sr 36%, Ge 34%, O 21%"}, {"frequency_cm-1": 179, "symmetry": "Bg", "relative_intensity": null, "raman_active": true, "kinetic_energy": "Sr 63%, O 23%"}, {"frequency_cm-1": 190, "symmetry": "Ag", "relative_intensity": null, "raman_active": true, "kinetic_energy": "O 44%, Sr 35%, Ge 21%"}, {"frequency_cm-1": 195, "symmetry": "Bu (⊥ b)", "relative_intensity": 36, "raman_active": false, "kinetic_energy": "Sr 54%, O 23%, Ge 17%"}, {"frequency_cm-1": 198, "symmetry": "Au (∥ b)", "relative_intensity": 2, "raman_active": false, "kinetic_energy": "O 71%, Sr 22%", "motion": "turns GeO₄ groups"}, {"frequency_cm-1": 202, "symmetry": "Ag", "relative_intensity": null, "raman_active": true, "kinetic_energy": "O 72%, Ge 16%", "motion": "turns GeO₄ groups"}, {"frequency_cm-1": 211, "symmetry": "Bg", "relative_intensity": null, "raman_active": true, "kinetic_energy": "Ge 69%, O 26%", "motion": "shifts GeO₄ groups"}, {"frequency_cm-1": 214, "symmetry": "Au (∥ b)", "relative_intensity": 4, "raman_active": false, "kinetic_energy": "O 78%, Sr 19%", "motion": "turns GeO₄ groups"}, {"frequency_cm-1": 235, "symmetry": "Ag", "relative_intensity": null, "raman_active": true, "kinetic_energy": "Ge 45%, Sr 30%, O 25%", "motion": "shifts GeO₄ groups"}, {"frequency_cm-1": 244, "symmetry": "Bg", "relative_intensity": null, "raman_active": true, "kinetic_energy": "O 79%", "motion": "turns GeO₄ groups"}, {"frequency_cm-1": 244, "symmetry": "Bu (⊥ b)", "relative_intensity": 5, "raman_active": false, "kinetic_energy": "O 76%", "motion": "turns GeO₄ groups"}, {"frequency_cm-1": 278, "symmetry": "Au (∥ b)", "relative_intensity": 36, "raman_active": false, "kinetic_energy": "Mg 66%, O 24%", "motion": "stretches Mg–O"}, {"frequency_cm-1": 279, "symmetry": "Bu (⊥ b)", "relative_intensity": 19, "raman_active": false, "kinetic_energy": "Mg 71%, O 22%", "motion": "stretches Mg–O"}, {"frequency_cm-1": 303, "symmetry": "Au (∥ b)", "relative_intensity": 4, "raman_active": false, "kinetic_energy": "O 90%", "motion": "bends GeO₄ groups"}, {"frequency_cm-1": 309, "symmetry": "Bu (⊥ b)", "relative_intensity": 50, "raman_active": false, "kinetic_energy": "O 76%", "motion": "bends GeO₄ groups"}, {"frequency_cm-1": 310, "symmetry": "Bg", "relative_intensity": null, "raman_active": true, "kinetic_energy": "O 72%, Ge 25%", "motion": "bends GeO₄ groups"}, {"frequency_cm-1": 319, "symmetry": "Ag", "relative_intensity": null, "raman_active": true, "kinetic_energy": "O 91%", "motion": "bends GeO₄ groups"}, {"frequency_cm-1": 326, "symmetry": "Bu (⊥ b)", "relative_intensity": 38, "raman_active": false, "kinetic_energy": "O 80%, Ge 15%", "motion": "bends GeO₄ groups"}, {"frequency_cm-1": 334, "symmetry": "Au (∥ b)", "relative_intensity": 0, "raman_active": false, "kinetic_energy": "O 71%, Mg 22%", "motion": "bends GeO₄ groups"}, {"frequency_cm-1": 339, "symmetry": "Ag", "relative_intensity": null, "raman_active": true, "kinetic_energy": "O 93%", "motion": "bends GeO₄ groups"}, {"frequency_cm-1": 340, "symmetry": "Au (∥ b)", "relative_intensity": 67, "raman_active": false, "kinetic_energy": "O 60%, Mg 30%", "motion": "bends GeO₄ groups"}, {"frequency_cm-1": 348, "symmetry": "Bu (⊥ b)", "relative_intensity": 12, "raman_active": false, "kinetic_energy": "O 67%, Mg 17%", "motion": "bends GeO₄ groups"}, {"frequency_cm-1": 349, "symmetry": "Bg", "relative_intensity": null, "raman_active": true, "kinetic_energy": "O 93%", "motion": "bends GeO₄ groups"}, {"frequency_cm-1": 354, "symmetry": "Bu (⊥ b)", "relative_intensity": 77, "raman_active": false, "kinetic_energy": "O 56%, Mg 35%", "motion": "bends GeO₄ groups"}, {"frequency_cm-1": 355, "symmetry": "Au (∥ b)", "relative_intensity": 19, "raman_active": false, "kinetic_energy": "O 63%, Mg 20%, Ge 17%", "motion": "bends GeO₄ groups"}, {"frequency_cm-1": 358, "symmetry": "Bu (⊥ b)", "relative_intensity": 11, "raman_active": false, "kinetic_energy": "O 38%, Mg 36%, Ge 22%"}, {"frequency_cm-1": 358, "symmetry": "Au (∥ b)", "relative_intensity": 0, "raman_active": false, "kinetic_energy": "Mg 44%, O 29%, Ge 26%"}, {"frequency_cm-1": 363, "symmetry": "Ag", "relative_intensity": null, "raman_active": true, "kinetic_energy": "O 73%, Ge 26%", "motion": "bends GeO₄ groups"}, {"frequency_cm-1": 369, "symmetry": "Bg", "relative_intensity": null, "raman_active": true, "kinetic_energy": "O 88%", "motion": "bends GeO₄ groups"}, {"frequency_cm-1": 372, "symmetry": "Bu (⊥ b)", "relative_intensity": 41, "raman_active": false, "kinetic_energy": "Mg 67%, O 20%", "motion": "stretches Mg–O"}, {"frequency_cm-1": 379, "symmetry": "Ag", "relative_intensity": null, "raman_active": true, "kinetic_energy": "O 84%, Ge 15%", "motion": "bends GeO₄ groups"}, {"frequency_cm-1": 384, "symmetry": "Au (∥ b)", "relative_intensity": 6, "raman_active": false, "kinetic_energy": "Mg 54%, Ge 24%, O 22%", "motion": "stretches Mg–O"}, {"frequency_cm-1": 394, "symmetry": "Bg", "relative_intensity": null, "raman_active": true, "kinetic_energy": "O 79%, Ge 19%", "motion": "bends GeO₄ groups"}, {"frequency_cm-1": 399, "symmetry": "Bu (⊥ b)", "relative_intensity": 4, "raman_active": false, "kinetic_energy": "O 64%, Ge 18%, Mg 16%", "motion": "bends GeO₄ groups"}, {"frequency_cm-1": 431, "symmetry": "Bg", "relative_intensity": null, "raman_active": true, "kinetic_energy": "O 91%", "motion": "bends GeO₄ groups"}, {"frequency_cm-1": 442, "symmetry": "Ag", "relative_intensity": null, "raman_active": true, "kinetic_energy": "O 84%", "motion": "bends GeO₄ groups"}, {"frequency_cm-1": 479, "symmetry": "Au (∥ b)", "relative_intensity": 0, "raman_active": false, "kinetic_energy": "O 76%", "motion": "bends GeO₄ groups"}, {"frequency_cm-1": 690, "symmetry": "Ag", "relative_intensity": null, "raman_active": true, "kinetic_energy": "O 86%", "motion": "stretches Ge–O antisymmetrically"}, {"frequency_cm-1": 692, "symmetry": "Bg", "relative_intensity": null, "raman_active": true, "kinetic_energy": "O 86%", "motion": "stretches Ge–O antisymmetrically"}, {"frequency_cm-1": 713, "symmetry": "Bu (⊥ b)", "relative_intensity": 30, "raman_active": false, "kinetic_energy": "O 87%", "motion": "stretches Ge–O antisymmetrically"}, {"frequency_cm-1": 717, "symmetry": "Au (∥ b)", "relative_intensity": 75, "raman_active": false, "kinetic_energy": "O 87%", "motion": "stretches Ge–O antisymmetrically"}, {"frequency_cm-1": 719, "symmetry": "Bg", "relative_intensity": null, "raman_active": true, "kinetic_energy": "O 83%, Ge 16%", "motion": "stretches Ge–O antisymmetrically"}, {"frequency_cm-1": 719, "symmetry": "Ag", "relative_intensity": null, "raman_active": true, "kinetic_energy": "O 84%, Ge 16%", "motion": "stretches Ge–O antisymmetrically"}, {"frequency_cm-1": 730, "symmetry": "Bu (⊥ b)", "relative_intensity": 100, "raman_active": false, "kinetic_energy": "O 85%", "motion": "stretches Ge–O antisymmetrically"}, {"frequency_cm-1": 732, "symmetry": "Au (∥ b)", "relative_intensity": 21, "raman_active": false, "kinetic_energy": "O 85%, Ge 15%", "motion": "stretches Ge–O antisymmetrically"}, {"frequency_cm-1": 785, "symmetry": "Bu (⊥ b)", "relative_intensity": 92, "raman_active": false, "kinetic_energy": "O 87%", "motion": "stretches Ge–O"}, {"frequency_cm-1": 790, "symmetry": "Ag", "relative_intensity": null, "raman_active": true, "kinetic_energy": "O 87%", "motion": "stretches Ge–O"}, {"frequency_cm-1": 793, "symmetry": "Au (∥ b)", "relative_intensity": 19, "raman_active": false, "kinetic_energy": "O 84%, Ge 16%", "motion": "stretches Ge–O antisymmetrically"}, {"frequency_cm-1": 808, "symmetry": "Bg", "relative_intensity": null, "raman_active": true, "kinetic_energy": "O 99%", "motion": "stretches Ge–O symmetrically"}, {"frequency_cm-1": 813, "symmetry": "Au (∥ b)", "relative_intensity": 0, "raman_active": false, "kinetic_energy": "O 92%", "motion": "stretches Ge–O"}, {"frequency_cm-1": 813, "symmetry": "Ag", "relative_intensity": null, "raman_active": true, "kinetic_energy": "O 93%", "motion": "stretches Ge–O"}, {"frequency_cm-1": 816, "symmetry": "Bu (⊥ b)", "relative_intensity": 25, "raman_active": false, "kinetic_energy": "O 93%", "motion": "stretches Ge–O"}, {"frequency_cm-1": 857, "symmetry": "Bg", "relative_intensity": null, "raman_active": true, "kinetic_energy": "O 82%, Ge 18%", "motion": "stretches Ge–O antisymmetrically"}]}, "structure": {"cell": {"a": 9.614, "b": 5.608, "c": 14.072, "beta": 90.97}, "sites": [["Sr", "4e", 0, 0.0624, 0.25], ["Sr", "8f", 0.1732, 0.4804, 0.5846], ["Mg", "4a", 0, 0, 0], ["Ge", "8f", 0.1592, 0.4819, 0.8616], ["O", "8f", 0.0609, 0.2234, 0.8812], ["O", "8f", 0.0748, 0.2878, 0.4259], ["O", "8f", 0.1784, 0.4051, 0.2484], ["O", "8f", 0.1826, 0.0507, 0.075]], "relaxed_in": "r²SCAN", "starting_structure": "a guess, made by putting other elements into another crystal's structure, and relaxing or resizing it with learned potentials"}, "ground_state": {"method": "r²SCAN", "program": "dft", "energy_above_hull_meV_per_atom": 1, "magnetic_order": "none"}, "notes_on_the_results": {"notes": ["The second strongest line, at 785 cm⁻¹, is 92% as strong as the strongest, so a small error could make them change places.", "The Born charges, as means over directions and each element's atoms, are 2.50 for Sr, 2.33 for Mg, 2.96 for Ge and −1.97 for O. A line's dipole needn't follow from the mean Born charges, since their principal values run from −2.60 to −1.43 for O."]}, "run_times": {"this_property": ["r²SCAN DFPT Γ-point phonons, permittivity and Born charges with their ground state (28 atoms, 32 k-points, further k-points of its own for the field's response): 1.9 min on 16 vCPUs (Intel Xeon)."]}}